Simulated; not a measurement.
{"series": "Adsorption of AlCl3 on AlN(0001)", "what_changes": "how the surface is ended", "about": "These values are gathered from the members' own records, and the series may have further members that aren't given here. A pair of members is compared in the methods that have both. The methods disagree on it if two put it in opposite orders, each by more than any stated margin, and it's otherwise too close to tell if one is within that margin. Signs are counted likewise. A percentage is null where the mean size is within the margin. Agreement between methods doesn't show that they're right.", "quantities": [{"quantity": "adsorption energy, in eV", "methods_and_checks": ["Plane-wave PAW DFT, with one adsorbate in a periodic slab's cell. A learned potential proposed the poses, r²SCAN+rVV10 relaxed the best, and the other functionals took its lowest structure, which they relaxed again on metals and left as it was elsewhere, so another form may be lower in them. Each value is for the lowest structure found in which the adsorbate stays whole, counted from the clean slab and the free adsorbate, and is negative for binding. A member that reacted in every start, or in effect in its lowest structure, is missing. Reactions weren't searched for and no barrier was calculated, so a member with no remark on a lower product may be only metastable too. Members can also differ in their cell, as each one's coverage shows, and unlike surfaces in their slab's thickness and in how fully they're ended."], "members": [{"member": "AlN(0001), with three F for every four top Al atoms", "note": "1.0 per nm²; Cl bonded to the surface's Al at 2.21 Å, with 1 Al–Cl bond much stretched, with 7 Al–F bonds of the slab opened; counted from the monomer, though its vapour can be largely dimers; the search also met a lower product of a reaction, at -3.96 eV in r²SCAN+rVV10; its class is unchecked against measurements; its own record has a doubt", "r²SCAN+rVV10": -3.79, "rev-vdW-DF2": -3.2, "RPBE-D3": -3.12, "HSE06-D3": -3.94, "ωB97M-V": -3.66}, {"member": "AlN(0001), with NH₂ on three in four of the top Al atoms and NH₃ on the rest", "note": "1.0 per nm²; Al bonded to the surface's N at 2.05 Å, hydrogen-bonded; counted from the monomer, though its vapour can be largely dimers; its class is unchecked against measurements", "r²SCAN+rVV10": -2.52, "rev-vdW-DF2": -2.22, "RPBE-D3": -2.19, "HSE06-D3": -2.76, "ωB97M-V": -2.52}, {"member": "AlN(0001), with OH on three in four of the top Al atoms and H₂O on the rest", "note": "1.0 per nm²; Al bonded to the surface's O at 1.95 Å, hydrogen-bonded, with 1 O–H bond of the slab opened; counted from a metastable form of the clean slab; counted from the monomer, though its vapour can be largely dimers; its class is unchecked against measurements", "r²SCAN+rVV10": -2.94, "rev-vdW-DF2": -2.59, "RPBE-D3": -2.29, "HSE06-D3": -3.04, "ωB97M-V": -2.9}], "agreement": {"margin": 0.05, "all methods": {"on_each_member's_sign": {"agree": 3, "disagree": 0}, "on_each_pair's_order": {"agree": 3, "disagree": 0}}, "rev-vdW-DF2 against r²SCAN+rVV10": {"on_each_member's_sign": {"agree": 3, "disagree": 0}, "on_each_pair's_order": {"agree": 3, "disagree": 0}, "mean_difference": 0.413, "mean_absolute_difference_as_percent_of_the_mean_size": 13.4, "mean_absolute_difference_in_changes_between_members_as_percent_of_their_mean_size": 22.8}, "RPBE-D3 against r²SCAN+rVV10": {"on_each_member's_sign": {"agree": 3, "disagree": 0}, "on_each_pair's_order": {"agree": 3, "disagree": 0}, "mean_difference": 0.55, "mean_absolute_difference_as_percent_of_the_mean_size": 17.8, "mean_absolute_difference_in_changes_between_members_as_percent_of_their_mean_size": 26.8}, "HSE06-D3 against r²SCAN+rVV10": {"on_each_member's_sign": {"agree": 3, "disagree": 0}, "on_each_pair's_order": {"agree": 3, "disagree": 0}, "mean_difference": -0.163, "mean_absolute_difference_as_percent_of_the_mean_size": 5.3, "mean_absolute_difference_in_changes_between_members_as_percent_of_their_mean_size": 11.0}, "ωB97M-V against r²SCAN+rVV10": {"on_each_member's_sign": {"agree": 3, "disagree": 0}, "on_each_pair's_order": {"agree": 3, "disagree": 0}, "mean_difference": 0.0567, "mean_absolute_difference_as_percent_of_the_mean_size": 1.8, "mean_absolute_difference_in_changes_between_members_as_percent_of_their_mean_size": 10.2}}}]}